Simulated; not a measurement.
{"material": "P2₁/c La₂Si₂O₇(011) on R3m MoS₂(0001)", "family": "junctions of semiconductors and insulators", "design": {"substrate": "MoS2 R3m", "film": "La2Si2O7", "fit": 1}, "method": "One abrupt interface between two stoichiometric slabs in vacuum, at 0 K, with the film strained to the substrate. Indices are on the axes of each space group's standard setting. Each crystal was relaxed beforehand in r²SCAN+rVV10 in VASP. The learned potential PET-MAD ranked its faces and endings, and with D3 chose the arrangement, and but for magnetic metals and some other magnets set the film's thinning and inner displacements and each slab's far face, which DFT holds as they are. r²SCAN+rVV10 in our DFT code (PAW, 480 eV, dipole correction) relaxed up to 6 Å on each side of the interface, and the same atoms of each slab alone, for up to three pairs of endings. The values are those of the pair with the highest work of separation less the cost of its two cuts, which is the potential's less what the bare slabs gain in DFT. Band edges are those of the unstrained bulk crystals in HSE06, plus any spin–orbit shift from r²SCAN in VASP, lined up by the atoms' potentials in each slab's middle, and followed to the interface along any field there.", "check_against_measurements": {"summary": "The valence offsets were compared with published measurements on 103 pairs, whatever face was measured, and the conduction offsets on 40, many of them derived from measured gaps. They were 0.91 and 0.93 eV off (root mean square). Half of the valence offsets were within 0.38 eV, but 19 missed by over 1 eV, and the worst by 3.9 eV. Sorted afterwards, those with a face that is said to be made neutral by a partly filled plane, or with a warning of a field, did no better than predicting no change, and those with a gap of over 6 eV were about 1.2 eV off. The work and the dipole are unchecked. About a fifth of the library was added after this comparison: most of its magnets, ordered alloys and semimetals, every crystal of over 24 atoms, and those with Pr, Nd or a noble gas.", "properties": {"valence offset": {"bar": "missed, with a mean error in a change of 0.92 eV, against a bar of 0.35 and 1.76 for predicting no change", "least_change_taken_as_resolved": "0.95 eV"}, "conduction offset": {"bar": "missed, with a mean error in a change of 0.70 eV, against a bar of 0.35 and 1.42 for predicting no change", "least_change_taken_as_resolved": "0.95 eV"}}}, "known_limit": "Our DFT code often warns that a k-mesh, which is shifted off Γ, lacks the crystal's symmetry. For 107 bulk crystals with that warning, the HSE06 gaps were within 0.1 eV of VASP's. Its effect on the slabs is untested.", "warnings": ["Only those faces of La₂Si₂O₇ that have small cells were tried, so it may have one of lower energy.", "Nothing tests how far the two crystals would react in time, or whether this interface could be grown. Other faces, endings or oxygen contents can give very different values."], "caution": "Some of these results are doubtful; see the notes after them.", "substrate": {"formula": "MoS2", "space_group": "R3m", "lattice_lengths_A": [3.178, 3.178, 18.608], "face": "(0001)", "cells_in_the_ending": 1, "outer_planes_before_relaxing": "S, Mo at 1.6 Å", "on_the_relaxed_bare_face": "each element's outermost atom lies at a depth of 0.0 Å for S and 1.6 Å for Mo", "hse06_gap_eV": 1.41, "r2scan_rvv10_gap_without_spin_orbit_coupling_eV": 1.02, "spin_orbit_coupling_included": true, "bare_ionisation_energy_eV": 5.74, "bare_electron_affinity_eV": 4.33}, "film": {"formula": "La2Si2O7", "space_group": "P2_1/c", "lattice_lengths_A": [5.424, 8.746, 14.177], "face": "(011)", "cells_in_the_ending": 1, "outer_planes_before_relaxing": "La, La at 0.4 Å, O₂ at 0.9 Å, O₃ at 1.4 Å (the cut goes through a plane of La₂O, and leaves it partly filled, with La)", "on_the_relaxed_bare_face": "each element's outermost atom lies at a depth of 0.0 Å for La, 0.1 Å for O and 1.2 Å for Si", "note": "The lattice lengths are the unstrained crystal's, and the bare levels the strained film's.", "hse06_gap_eV": 6.95, "r2scan_rvv10_gap_without_spin_orbit_coupling_eV": 5.57, "spin_orbit_coupling_included": true, "bare_ionisation_energy_eV": 5.36, "bare_electron_affinity_eV": -1.58}, "fit": "1 cell of La₂Si₂O₇(011) on 10 of MoS₂(0001), with [100] along [10-10], in 87.4 Å² and 252 atoms; the film is strained by +1.6% and +0.6% in the plane and −0.9% along its normal", "values": {"valence_offset_eV": -0.24, "conduction_offset_eV": 5.3, "work_of_separation_J_per_m2": 0.35, "shortest_distance_across_A": 3.16, "interface_dipole_eV": -0.61, "alignment": "straddling (type I), with the lower conduction edge in MoS₂ and the higher valence edge in MoS₂"}, "standard_errors": {}, "definitions": {"valence_offset_eV": "The film's valence edge less the substrate's.", "conduction_offset_eV": "The film's conduction edge less the substrate's.", "work_of_separation_J_per_m2": "The energy to part the interface into two relaxed slabs, with the film still strained.", "shortest_distance_across_A": "The shortest distance between an atom of the substrate and one of the film.", "interface_dipole_eV": "How far joining raises the film's levels against the substrate's, from where a common vacuum level puts them."}, "search": ["the learned potential PET-MAD, with D3's dispersion, relaxed 32 placings, and has a work of separation of 0.61 J/m² for this one", "MoS₂ ends, before relaxing and in one cell of its face, in S, Mo at 1.6 Å", "La₂Si₂O₇ ends, before relaxing and in one cell of its face, in La, La at 0.4 Å, O₂ at 0.9 Å, O₃ at 1.4 Å (the cut goes through a plane of La₂O, and leaves it partly filled, with La)"], "other_endings": [], "bonding": "shortest distance across 3.16 Å (O–S, the film's atom first); contacts within 1.17 times their covalent radii and 0.7 Å of both atoms' shortest: La–S 6.9 per nm² at 3.25–3.38 Å", "structure": {"cell_A": [[0.0, 5.504, 0.0], [-15.888, 0.0, 0.0], [0.0, 0.0, 60.48]], "symbols": "S Mo S S Mo S S Mo S S Mo S S Mo S S Mo S S Mo S S Mo S S Mo S S Mo S S Mo S S Mo S S Mo S S Mo S S Mo S S Mo S S Mo S S Mo S S Mo S S Mo S S Mo S S Mo S S Mo S S Mo S S Mo S S Mo S S Mo S S Mo S S Mo S S Mo S S Mo S S Mo S S Mo S S Mo S S Mo S S Mo S S Mo S S Mo S S Mo S S Mo S La La O O O O O La O Si O O Si O Si Si O O O La O O O O La O O O Si Si O Si O O Si O La O O O O O La La La La O O O O O La O Si O O Si O Si Si O O O La O O O O La O O O Si Si O Si O O Si O La O O O O O La La La La O O O O O La O Si O O Si O Si Si O O O La O O O O La O O O Si Si O Si O O Si O La O O O O O La La", "substrate_atoms": 120, "positions_from_the_learned_potential_A": [[-11.12, 0.93, 7.71], [-11.12, 2.76, 9.27], [-11.12, 0.93, 10.82], [-12.71, 0.0, 13.86], [-12.71, 1.83, 15.41], [-12.71, 0.0, 16.97], [-12.71, 1.83, 20.06], [-11.12, 0.92, 21.61], [-12.71, 1.83, 23.17], [-11.12, 0.91, 26.22], [-11.12, 2.75, 27.77], [-11.11, 0.91, 29.33], [-12.71, 3.68, 7.71], [-12.71, 0.01, 9.27], [-12.71, 3.68, 10.82], [-14.3, 2.75, 13.86], [-14.3, 4.59, 15.41], [-14.3, 2.75, 16.97], [-14.3, 4.59, 20.06], [-12.71, 3.67, 21.61], [-14.3, 4.59, 23.17], [-12.7, 3.66, 26.21], [-12.7, 5.49, 27.77], [-12.71, 3.66, 29.34], [-7.95, 0.93, 7.71], [-7.95, 2.76, 9.27], [-7.95, 0.93, 10.82], [-9.53, 0.0, 13.86], [-9.53, 1.83, 15.41], [-9.53, 0.0, 16.97], [-9.53, 1.83, 20.06], [-7.94, 0.92, 21.61], [-9.53, 1.83, 23.17], [-7.96, 0.91, 26.18], [-7.95, 2.75, 27.74], [-7.93, 0.91, 29.27], [-9.53, 3.68, 7.71], [-9.54, 0.01, 9.27], [-9.53, 3.68, 10.82], [-11.12, 2.75, 13.86], [-11.12, 4.59, 15.41], [-11.12, 2.75, 16.97], [-11.12, 4.59, 20.06], [-9.53, 3.67, 21.61], [-11.12, 4.59, 23.17], [-9.55, 3.67, 26.2], [-9.54, 5.49, 27.75], [-9.53, 3.67, 29.31], [-4.77, 0.93, 7.71], [-4.77, 2.76, 9.27], [-4.77, 0.93, 10.82], [-6.36, 0.0, 13.86], [-6.36, 1.83, 15.41], [-6.36, 0.0, 16.97], [-6.36, 1.83, 20.06], [-4.77, 0.92, 21.61], [-6.36, 1.83, 23.17], [-4.76, 0.91, 26.15], [-4.75, 2.75, 27.7], [-4.75, 0.92, 29.25], [-6.36, 3.68, 7.71], [-6.36, 0.01, 9.27], [-6.36, 3.68, 10.82], [-7.94, 2.75, 13.86], [-7.94, 4.59, 15.41], [-7.94, 2.75, 16.97], [-7.94, 4.59, 20.06], [-6.36, 3.67, 21.61], [-7.94, 4.59, 23.17], [-6.36, 3.66, 26.16], [-6.35, 5.49, 27.71], [-6.33, 3.65, 29.26], [-1.59, 0.93, 7.71], [-1.59, 2.76, 9.27], [-1.59, 0.93, 10.82], [-3.18, 0.0, 13.86], [-3.18, 1.83, 15.41], [-3.18, 0.0, 16.97], [-3.18, 1.83, 20.06], [-1.59, 0.92, 21.61], [-3.18, 1.83, 23.17], [-1.58, 0.92, 26.17], [-1.6, 2.76, 27.72], [-1.61, 0.92, 29.26], [-3.18, 3.68, 7.71], [-3.18, 0.01, 9.27], [-3.18, 3.68, 10.82], [-4.77, 2.75, 13.86], [-4.77, 4.59, 15.41], [-4.77, 2.75, 16.97], [-4.77, 4.59, 20.06], [-3.18, 3.67, 21.61], [-4.77, 4.59, 23.17], [-3.17, 3.67, 26.15], [-3.18, 5.49, 27.71], [-3.19, 3.68, 29.28], [-14.3, 0.93, 7.71], [-14.3, 2.76, 9.27], [-14.3, 0.93, 10.82], [-0.0, 0.0, 13.86], [-0.0, 1.83, 15.41], [-15.89, 0.0, 16.97], [-0.0, 1.83, 20.06], [-14.3, 0.92, 21.61], [-15.89, 1.83, 23.17], [-14.28, 0.92, 26.2], [-14.29, 2.76, 27.76], [-14.3, 0.92, 29.3], [-0.0, 3.68, 7.71], [-0.0, 0.01, 9.27], [-0.0, 3.68, 10.82], [-1.59, 2.75, 13.86], [-1.59, 4.59, 15.41], [-1.59, 2.75, 16.97], [-1.59, 4.59, 20.06], [-0.0, 3.67, 21.61], [-1.59, 4.59, 23.17], [-15.88, 3.67, 26.18], [-15.89, 0.0, 27.73], [-0.01, 3.68, 29.29], [-14.1, 2.48, 52.77], [-4.32, 2.28, 52.57], [-12.45, 4.05, 52.59], [-12.2, 1.23, 52.23], [-4.65, 5.49, 52.36], [-6.33, 2.68, 52.03], [-15.29, 0.73, 52.15], [-10.25, 2.72, 51.62], [-2.86, 3.76, 51.41], [-12.25, 5.26, 51.5], [-15.43, 3.68, 51.33], [-2.61, 1.04, 51.34], [-3.55, 5.22, 51.21], [-8.38, 1.31, 50.96], [-15.11, 5.22, 50.89], [-7.35, 2.55, 50.78], [-10.89, 4.88, 50.75], [-8.35, 3.83, 50.65], [-13.52, 5.27, 50.47], [-1.29, 2.46, 49.99], [-4.15, 5.26, 49.67], [-0.11, 0.22, 49.65], [-10.62, 2.04, 49.57], [-6.41, 2.43, 49.44], [-9.25, 5.38, 49.06], [-12.9, 2.67, 48.49], [-2.21, 3.95, 48.32], [-15.57, 2.95, 48.27], [-3.28, 5.19, 48.3], [-11.32, 2.47, 48.18], [-2.42, 1.06, 48.03], [-6.84, 2.48, 47.89], [-7.87, 1.24, 47.54], [-10.69, 3.82, 47.53], [-14.18, 2.69, 47.52], [-7.65, 3.83, 47.46], [-0.22, 5.29, 47.34], [-10.99, 1.22, 47.18], [-4.18, 4.85, 47.0], [-5.56, 2.19, 46.95], [-14.26, 1.33, 46.62], [-14.1, 3.92, 46.42], [-3.27, 2.59, 46.22], [-6.22, 5.37, 46.08], [-9.25, 2.53, 45.78], [-12.2, 5.31, 45.63], [-1.36, 3.99, 45.44], [-1.2, 1.07, 45.23], [-9.91, 0.22, 44.91], [-11.29, 3.07, 44.85], [-4.49, 1.18, 44.67], [-15.25, 2.62, 44.52], [-7.82, 4.07, 44.4], [-1.29, 5.21, 44.33], [-4.78, 4.09, 44.32], [-7.6, 1.16, 44.32], [-8.63, 5.43, 43.97], [-13.05, 1.33, 43.86], [-4.17, 5.45, 43.66], [-12.2, 2.69, 43.57], [-15.83, 4.89, 43.51], [-13.25, 3.94, 43.45], [-2.59, 5.25, 43.35], [-6.12, 2.56, 42.88], [-9.05, 5.42, 42.4], [-4.96, 0.39, 42.32], [-15.39, 2.05, 42.32], [-11.3, 2.51, 42.23], [-14.23, 5.37, 41.76], [-1.88, 2.68, 41.29], [-7.1, 4.0, 41.18], [-4.53, 3.05, 41.12], [-8.14, 5.24, 41.06], [-0.29, 2.49, 40.98], [-7.29, 1.1, 40.78], [-11.72, 2.51, 40.67], [-12.75, 1.27, 40.32], [-15.57, 3.85, 40.32], [-3.17, 2.72, 40.31], [-12.53, 3.86, 40.24], [-5.1, 5.32, 40.12], [-15.87, 1.25, 39.97], [-9.05, 4.88, 39.79], [-10.44, 2.21, 39.73], [-3.25, 1.36, 39.4], [-3.1, 3.95, 39.2], [-8.15, 2.62, 39.01], [-11.1, 5.4, 38.86], [-14.13, 2.56, 38.56], [-1.19, 5.34, 38.42], [-6.24, 4.01, 38.22], [-6.08, 1.1, 38.01], [-14.79, 0.25, 37.69], [-0.29, 3.1, 37.63], [-9.36, 1.21, 37.46], [-4.24, 2.65, 37.3], [-12.7, 4.1, 37.18], [-6.17, 5.25, 37.13], [-9.69, 4.12, 37.15], [-12.47, 1.19, 37.18], [-13.5, 5.46, 36.76], [-2.03, 1.37, 36.66], [-9.05, 5.45, 36.46], [-1.19, 2.74, 36.35], [-4.77, 4.99, 36.39], [-2.25, 3.98, 36.35], [-7.46, 5.24, 36.17], [-11.12, 2.53, 35.52], [-13.88, 0.03, 35.19], [-9.77, 0.36, 35.09], [-4.3, 2.21, 35.07], [-0.31, 2.67, 35.0], [-3.18, 5.46, 34.6], [-6.76, 2.64, 34.26], [-11.98, 4.1, 33.99], [-9.4, 3.07, 34.05], [-12.97, 5.38, 33.82], [-5.18, 2.67, 33.8], [-11.93, 1.12, 33.67], [-0.9, 2.69, 33.44], [-1.84, 1.36, 33.35], [-4.85, 4.18, 33.3], [-8.06, 2.65, 33.27], [-1.6, 4.14, 33.25], [-10.04, 5.18, 32.98], [-4.96, 1.56, 32.65], [-13.97, 5.23, 32.58], [-15.68, 2.42, 32.31], [-8.16, 1.19, 32.55], [-7.91, 3.87, 32.18], [-0.13, 0.1, 32.04], [-6.24, 5.42, 31.88]], "relaxed_positions_A": [[-11.12, 0.93, 7.71], [-11.12, 2.76, 9.27], [-11.12, 0.93, 10.82], [-12.71, 0.0, 13.86], [-12.71, 1.83, 15.41], [-12.71, 0.0, 16.97], [-12.71, 1.83, 20.06], [-11.12, 0.92, 21.61], [-12.71, 1.83, 23.17], [-11.13, 0.91, 26.26], [-11.12, 2.75, 27.81], [-11.11, 0.91, 29.37], [-12.71, 3.68, 7.71], [-12.71, 0.01, 9.27], [-12.71, 3.68, 10.82], [-14.3, 2.75, 13.86], [-14.3, 4.59, 15.41], [-14.3, 2.75, 16.97], [-14.3, 4.59, 20.06], [-12.71, 3.67, 21.61], [-14.3, 4.59, 23.17], [-12.71, 3.67, 26.26], [-12.7, 5.49, 27.82], [-12.7, 3.67, 29.39], [-7.95, 0.93, 7.71], [-7.95, 2.76, 9.27], [-7.95, 0.93, 10.82], [-9.53, 0.0, 13.86], [-9.53, 1.83, 15.41], [-9.53, 0.0, 16.97], [-9.53, 1.83, 20.06], [-7.94, 0.92, 21.61], [-9.53, 1.83, 23.17], [-7.96, 0.91, 26.21], [-7.94, 2.75, 27.77], [-7.93, 0.91, 29.31], [-9.53, 3.68, 7.71], [-9.54, 0.01, 9.27], [-9.53, 3.68, 10.82], [-11.12, 2.75, 13.86], [-11.12, 4.59, 15.41], [-11.12, 2.75, 16.97], [-11.12, 4.59, 20.06], [-9.53, 3.67, 21.61], [-11.12, 4.59, 23.17], [-9.55, 3.66, 26.23], [-9.53, 5.49, 27.79], [-9.52, 3.66, 29.35], [-4.77, 0.93, 7.71], [-4.77, 2.76, 9.27], [-4.77, 0.93, 10.82], [-6.36, 0.0, 13.86], [-6.36, 1.83, 15.41], [-6.36, 0.0, 16.97], [-6.36, 1.83, 20.06], [-4.77, 0.92, 21.61], [-6.36, 1.83, 23.17], [-4.75, 0.91, 26.19], [-4.75, 2.75, 27.74], [-4.75, 0.92, 29.29], [-6.36, 3.68, 7.71], [-6.36, 0.01, 9.27], [-6.36, 3.68, 10.82], [-7.94, 2.75, 13.86], [-7.94, 4.59, 15.41], [-7.94, 2.75, 16.97], [-7.94, 4.59, 20.06], [-6.36, 3.67, 21.61], [-7.94, 4.59, 23.17], [-6.36, 3.66, 26.2], [-6.35, 5.5, 27.74], [-6.33, 3.66, 29.3], [-1.59, 0.93, 7.71], [-1.59, 2.76, 9.27], [-1.59, 0.93, 10.82], [-3.18, 0.0, 13.86], [-3.18, 1.83, 15.41], [-3.18, 0.0, 16.97], [-3.18, 1.83, 20.06], [-1.59, 0.92, 21.61], [-3.18, 1.83, 23.17], [-1.56, 0.92, 26.22], [-1.58, 2.76, 27.78], [-1.6, 0.92, 29.32], [-3.18, 3.68, 7.71], [-3.18, 0.01, 9.27], [-3.18, 3.68, 10.82], [-4.77, 2.75, 13.86], [-4.77, 4.59, 15.41], [-4.77, 2.75, 16.97], [-4.77, 4.59, 20.06], [-3.18, 3.67, 21.61], [-4.77, 4.59, 23.17], [-3.16, 3.66, 26.2], [-3.17, 5.49, 27.75], [-3.18, 3.67, 29.32], [-14.3, 0.93, 7.71], [-14.3, 2.76, 9.27], [-14.3, 0.93, 10.82], [0.0, 0.0, 13.86], [0.0, 1.83, 15.41], [-15.89, 0.0, 16.97], [0.0, 1.83, 20.06], [-14.3, 0.92, 21.61], [-15.89, 1.83, 23.17], [-14.28, 0.92, 26.26], [-14.29, 2.76, 27.82], [-14.29, 0.92, 29.36], [-0.0, 3.68, 7.71], [-0.0, 0.01, 9.27], [-0.0, 3.68, 10.82], [-1.59, 2.75, 13.86], [-1.59, 4.59, 15.41], [-1.59, 2.75, 16.97], [-1.59, 4.59, 20.06], [0.0, 3.67, 21.61], [-1.59, 4.59, 23.17], [-15.86, 3.67, 26.24], [-15.88, 0.0, 27.79], [-0.01, 3.67, 29.35], [-14.09, 2.46, 52.78], [-4.31, 2.26, 52.59], [-12.44, 4.03, 52.61], [-12.2, 1.2, 52.24], [-4.64, 5.46, 52.38], [-6.33, 2.66, 52.05], [-15.29, 0.71, 52.16], [-10.24, 2.69, 51.64], [-2.86, 3.74, 51.43], [-12.25, 5.24, 51.52], [-15.42, 3.66, 51.35], [-2.6, 1.02, 51.35], [-3.54, 5.2, 51.23], [-8.37, 1.29, 50.97], [-15.1, 5.2, 50.9], [-7.34, 2.53, 50.8], [-10.88, 4.86, 50.76], [-8.34, 3.81, 50.66], [-13.51, 5.25, 50.48], [-1.28, 2.43, 50.01], [-4.14, 5.24, 49.68], [-0.1, 0.2, 49.66], [-10.61, 2.02, 49.58], [-6.41, 2.41, 49.46], [-9.25, 5.36, 49.08], [-12.9, 2.65, 48.51], [-2.21, 3.93, 48.33], [-15.56, 2.93, 48.28], [-3.27, 5.17, 48.31], [-11.31, 2.45, 48.2], [-2.41, 1.04, 48.05], [-6.83, 2.46, 47.9], [-7.87, 1.22, 47.55], [-10.68, 3.79, 47.55], [-14.17, 2.67, 47.54], [-7.64, 3.81, 47.47], [-0.22, 5.27, 47.35], [-10.98, 1.2, 47.2], [-4.17, 4.83, 47.02], [-5.55, 2.16, 46.96], [-14.26, 1.31, 46.64], [-14.1, 3.9, 46.43], [-3.27, 2.57, 46.24], [-6.21, 5.35, 46.09], [-9.25, 2.51, 45.79], [-12.19, 5.29, 45.65], [-1.36, 3.96, 45.45], [-1.2, 1.05, 45.24], [-9.91, 0.2, 44.92], [-11.29, 3.04, 44.86], [-4.48, 1.16, 44.69], [-15.24, 2.6, 44.53], [-7.82, 4.05, 44.42], [-1.28, 5.19, 44.35], [-4.78, 4.07, 44.34], [-7.59, 1.14, 44.33], [-8.63, 5.41, 43.99], [-13.05, 1.31, 43.87], [-4.17, 5.43, 43.67], [-12.2, 2.67, 43.59], [-15.82, 4.87, 43.53], [-13.24, 3.92, 43.47], [-2.58, 5.23, 43.37], [-6.11, 2.54, 42.89], [-9.04, 5.4, 42.42], [-4.95, 0.36, 42.34], [-15.38, 2.03, 42.34], [-11.29, 2.49, 42.25], [-14.23, 5.35, 41.77], [-1.87, 2.66, 41.3], [-7.1, 3.98, 41.2], [-4.52, 3.03, 41.13], [-8.14, 5.22, 41.08], [-0.28, 2.47, 41.0], [-7.29, 1.08, 40.8], [-11.71, 2.49, 40.68], [-12.75, 1.25, 40.34], [-15.56, 3.82, 40.33], [-3.16, 2.7, 40.32], [-12.52, 3.84, 40.26], [-5.09, 5.3, 40.14], [-15.86, 1.23, 39.98], [-9.05, 4.85, 39.81], [-10.43, 2.19, 39.75], [-3.25, 1.34, 39.42], [-3.09, 3.93, 39.22], [-8.15, 2.6, 39.02], [-11.09, 5.38, 38.88], [-14.13, 2.54, 38.58], [-1.18, 5.32, 38.43], [-6.24, 3.99, 38.24], [-6.08, 1.08, 38.03], [-14.79, 0.23, 37.71], [-0.28, 3.07, 37.65], [-9.36, 1.19, 37.47], [-4.23, 2.63, 37.32], [-12.7, 4.08, 37.2], [-6.16, 5.22, 37.15], [-9.68, 4.11, 37.1], [-12.46, 1.16, 37.14], [-13.5, 5.44, 36.77], [-2.02, 1.35, 36.61], [-9.03, 5.45, 36.47], [-1.17, 2.73, 36.35], [-4.77, 4.96, 36.4], [-2.24, 3.95, 36.34], [-7.43, 5.23, 36.16], [-11.08, 2.54, 35.64], [-13.93, -0.0, 35.2], [-9.72, 0.41, 35.09], [-4.33, 2.18, 35.01], [-0.3, 2.67, 34.98], [-3.14, 5.45, 34.7], [-6.79, 2.66, 34.16], [-11.99, 4.08, 34.03], [-9.43, 3.09, 34.0], [-12.98, 5.36, 33.86], [-5.19, 2.71, 33.76], [-11.95, 1.1, 33.69], [-0.91, 2.68, 33.44], [-1.82, 1.34, 33.32], [-4.86, 4.26, 33.35], [-8.11, 2.68, 33.19], [-1.63, 4.12, 33.23], [-10.09, 5.2, 33.04], [-4.99, 1.73, 32.48], [-13.94, 5.21, 32.57], [-15.69, 2.44, 32.28], [-8.21, 1.23, 32.46], [-7.96, 3.88, 32.08], [-0.13, 0.08, 32.14], [-6.27, 5.47, 32.01]], "largest_force_eV_per_A": 0.051}, "notes_on_the_results": {"warnings": ["Alone, the slab of La₂Si₂O₇ has states deep in its gap, as a face that isn't fully reconstructed does. Its bare levels, the dipole and the work may therefore be far from a real surface's, and so may the line-up where the crystals hardly bond."]}, "run_times": ["structure search with the learned potential PET-MAD and D3 (252 atoms): 742 s on 16 vCPUs (AMD EPYC).", "r²SCAN+rVV10 potentials and edges of a bulk crystal in our DFT code, 2 runs (3 to 44 atoms): 9 to 11 s each on 16 vCPUs (AMD EPYC).", "HSE06 band edges of a bulk crystal in our DFT code (3 atoms): 17 s on 16 vCPUs (AMD EPYC).", "HSE06 band edges of a bulk crystal in our DFT code (44 atoms): 19 s on 60 vCPUs (AMD EPYC).", "r²SCAN+rVV10 relaxation of a slab in our DFT code, 3 runs (120 to 252 atoms): 266 to 2,543 s each on 16 vCPUs (AMD EPYC, Intel Xeon).", "r²SCAN+rVV10 single point of a slab in our DFT code, 3 runs (120 to 252 atoms): 71 to 433 s each on 16 vCPUs (AMD EPYC)."]}